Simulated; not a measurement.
{"material": "Pnma Ca₂Ge(100) on P6₃/mmc WSe₂(0001)", "family": "junctions of semiconductors and insulators", "design": {"substrate": "WSe2", "film": "Ca2Ge", "fit": 1}, "method": "One abrupt interface between two stoichiometric slabs in vacuum, at 0 K, with the film strained to the substrate. Indices are on the axes of each space group's standard setting. Each crystal was relaxed beforehand in r²SCAN+rVV10 in VASP. The learned potential PET-MAD ranked its faces and endings, and with D3 chose the arrangement, and but for magnetic metals and some other magnets set the film's thinning and inner displacements and each slab's far face, which DFT holds as they are. r²SCAN+rVV10 in our DFT code (PAW, 480 eV, dipole correction) relaxed up to 6 Å on each side of the interface, and the same atoms of each slab alone, for up to three pairs of endings. The values are those of the pair with the highest work of separation less the cost of its two cuts, which is the potential's less what the bare slabs gain in DFT. Band edges are those of the unstrained bulk crystals in HSE06, plus any spin–orbit shift from r²SCAN in VASP, lined up by the atoms' potentials in each slab's middle, and followed to the interface along any field there.", "check_against_measurements": {"summary": "The valence offsets were compared with published measurements on 103 pairs, whatever face was measured, and the conduction offsets on 40, many of them derived from measured gaps. They were 0.91 and 0.93 eV off (root mean square). Half of the valence offsets were within 0.38 eV, but 19 missed by over 1 eV, and the worst by 3.9 eV. Sorted afterwards, those with a face that is said to be made neutral by a partly filled plane, or with a warning of a field, did no better than predicting no change, and those with a gap of over 6 eV were about 1.2 eV off. The work and the dipole are unchecked. About a fifth of the library was added after this comparison: most of its magnets, ordered alloys and semimetals, every crystal of over 24 atoms, and those with Pr, Nd or a noble gas.", "properties": {"valence offset": {"bar": "missed, with a mean error in a change of 0.92 eV, against a bar of 0.35 and 1.76 for predicting no change", "least_change_taken_as_resolved": "0.95 eV"}, "conduction offset": {"bar": "missed, with a mean error in a change of 0.70 eV, against a bar of 0.35 and 1.42 for predicting no change", "least_change_taken_as_resolved": "0.95 eV"}}}, "warnings": ["Nothing tests how far the two crystals would react in time, or whether this interface could be grown. Other faces, endings or oxygen contents can give very different values."], "caution": "Some of these results are doubtful; see the notes after them.", "substrate": {"formula": "WSe2", "space_group": "P6_3/mmc", "lattice_lengths_A": [3.299, 3.299, 13.083], "face": "(0001)", "cells_in_the_ending": 1, "outer_planes_before_relaxing": "Se, W at 1.7 Å", "on_the_relaxed_bare_face": "each element's outermost atom lies at a depth of 0.0 Å for Se and 1.7 Å for W", "hse06_gap_eV": 1.42, "r2scan_rvv10_gap_without_spin_orbit_coupling_eV": 1.12, "spin_orbit_coupling_included": true, "bare_ionisation_energy_eV": 5.12, "bare_electron_affinity_eV": 3.7}, "film": {"formula": "Ca2Ge", "space_group": "Pnma", "lattice_lengths_A": [7.615, 4.823, 8.999], "face": "(100)", "cells_in_the_ending": 1, "outer_planes_before_relaxing": "Ca, Ca at 1.0 Å, Ge₂ at 1.8 Å, Ca at 2.5 Å (the cut goes through a plane of Ca₂, and leaves it partly filled, with Ca)", "on_the_relaxed_bare_face": "each element's outermost atom lies at a depth of 0.0 Å for Ca and 1.1 Å for Ge", "note": "The lattice lengths are the unstrained crystal's, and the bare levels the strained film's.", "hse06_gap_eV": 0.69, "r2scan_rvv10_gap_without_spin_orbit_coupling_eV": 0.56, "spin_orbit_coupling_included": true, "bare_ionisation_energy_eV": 2.33, "bare_electron_affinity_eV": 1.64}, "fit": "2 cells of Ca₂Ge(100) on 9 of WSe₂(0001), with [010] along [11-20], in 84.8 Å² and 180 atoms; the film is strained by +2.6% and −4.7% in the plane and +0.9% along its normal", "values": {"valence_offset_eV": 1.31, "conduction_offset_eV": 0.59, "work_of_separation_J_per_m2": 0.58, "shortest_distance_across_A": 2.93, "interface_dipole_eV": -1.48, "alignment": "staggered (type II), with the lower conduction edge in WSe₂ and the higher valence edge in Ca₂Ge"}, "standard_errors": {"valence_offset_eV": 0.2, "conduction_offset_eV": 0.2, "interface_dipole_eV": 0.2}, "definitions": {"valence_offset_eV": "The film's valence edge less the substrate's.", "conduction_offset_eV": "The film's conduction edge less the substrate's.", "work_of_separation_J_per_m2": "The energy to part the interface into two relaxed slabs, with the film still strained.", "shortest_distance_across_A": "The shortest distance between an atom of the substrate and one of the film.", "interface_dipole_eV": "How far joining raises the film's levels against the substrate's, from where a common vacuum level puts them.", "standard_errors": "Rough allowances for tied endings, a field in a slab, charge in r²SCAN's bands or a semimetal's gap on the k-mesh. They aren't statistical, and leave out the method's own error."}, "search": ["the learned potential PET-MAD, with D3's dispersion, relaxed 32 placings, and has a work of separation of 0.92 J/m² for this one", "WSe₂ ends, before relaxing and in one cell of its face, in Se, W at 1.7 Å", "Ca₂Ge ends, before relaxing and in one cell of its face, in Ca, Ca at 1.0 Å, Ge₂ at 1.8 Å, Ca at 2.5 Å (the cut goes through a plane of Ca₂, and leaves it partly filled, with Ca)"], "other_endings": [], "bonding": "shortest distance across 2.93 Å (Ca–Se, the film's atom first); contacts within 1.17 times their covalent radii and 0.7 Å of both atoms' shortest: Ca–Se 11.8 per nm² at 2.93–3.44 Å", "structure": {"cell_A": [[9.898, 0.0, 0.0], [-4.949, 8.572, 0.0], [0.0, 0.0, 61.44]], "symbols": "Se W Se Se W Se Se W Se Se W Se Se W Se Se W Se Se W Se Se W Se Se W Se Se W Se Se W Se Se W Se Se W Se Se W Se Se W Se Se W Se Se W Se Se W Se Se W Se Se W Se Se W Se Se W Se Se W Se Se W Se Se W Se Se W Se Se W Se Se W Se Se W Se Se W Se Se W Se Se W Se Se W Se Se W Se Se W Se Se W Se Ca Ca Ge Ge Ca Ca Ca Ca Ge Ge Ca Ca Ca Ca Ge Ge Ca Ca Ca Ca Ge Ge Ca Ca Ca Ca Ge Ge Ca Ca Ca Ca Ge Ge Ca Ca Ca Ca Ge Ge Ca Ca Ca Ca Ge Ge Ca Ca Ca Ca Ge Ge Ca Ca Ca Ca Ge Ge Ca Ca Ca Ca Ge Ge Ca Ca Ca Ca Ge Ge Ca Ca", "substrate_atoms": 108, "positions_from_the_learned_potential_A": [[1.66, 0.95, 6.87], [0.0, 1.9, 8.53], [1.65, 0.95, 10.2], [-0.0, 1.9, 13.51], [1.65, 0.95, 15.18], [-0.0, 1.9, 16.84], [1.65, 0.95, 20.05], [-0.0, 1.9, 21.72], [1.65, 0.95, 23.39], [-0.02, 1.93, 26.71], [1.62, 0.98, 28.37], [-0.02, 1.94, 30.06], [0.01, 3.8, 6.87], [-1.65, 4.76, 8.53], [0.0, 3.8, 10.2], [-1.65, 4.76, 13.51], [-0.0, 3.81, 15.18], [-1.65, 4.76, 16.84], [-0.0, 3.81, 20.05], [-1.65, 4.76, 21.72], [-0.0, 3.81, 23.39], [-1.67, 4.79, 26.69], [-0.02, 3.83, 28.37], [-1.67, 4.8, 30.01], [-1.64, 6.66, 6.87], [-3.3, 7.61, 8.53], [-1.65, 6.66, 10.2], [-3.3, 7.62, 13.51], [-1.65, 6.67, 15.18], [-3.3, 7.62, 16.84], [-1.65, 6.67, 20.05], [-3.3, 7.62, 21.72], [-1.65, 6.67, 23.39], [-3.33, 7.66, 26.7], [-1.66, 6.7, 28.34], [-3.3, 7.63, 30.02], [4.96, 0.95, 6.87], [3.3, 1.9, 8.53], [4.95, 0.95, 10.2], [3.3, 1.9, 13.51], [4.95, 0.95, 15.18], [3.3, 1.9, 16.84], [4.95, 0.95, 20.05], [3.3, 1.9, 21.72], [4.95, 0.95, 23.39], [3.27, 1.94, 26.69], [4.93, 0.96, 28.33], [3.31, 1.95, 29.98], [3.31, 3.8, 6.87], [1.65, 4.76, 8.53], [3.3, 3.8, 10.2], [1.65, 4.76, 13.51], [3.3, 3.81, 15.18], [1.65, 4.76, 16.84], [3.3, 3.81, 20.05], [1.65, 4.76, 21.72], [3.3, 3.81, 23.39], [1.62, 4.78, 26.69], [3.29, 3.86, 28.36], [1.63, 4.8, 30.0], [1.66, 6.66, 6.87], [0.0, 7.61, 8.53], [1.65, 6.66, 10.2], [-0.0, 7.62, 13.51], [1.65, 6.67, 15.18], [-0.0, 7.62, 16.84], [1.65, 6.67, 20.05], [-0.0, 7.62, 21.72], [1.65, 6.67, 23.39], [-0.02, 7.65, 26.66], [1.61, 6.7, 28.34], [-0.02, 7.65, 30.01], [8.25, 0.95, 6.87], [6.6, 1.9, 8.53], [8.25, 0.95, 10.2], [6.6, 1.9, 13.51], [8.25, 0.95, 15.18], [6.6, 1.9, 16.84], [8.25, 0.95, 20.05], [6.6, 1.9, 21.72], [8.25, 0.95, 23.39], [6.59, 1.94, 26.69], [8.23, 0.98, 28.37], [6.54, 1.95, 29.98], [6.61, 3.8, 6.87], [4.95, 4.76, 8.53], [6.6, 3.8, 10.2], [4.95, 4.76, 13.51], [6.6, 3.81, 15.18], [4.95, 4.76, 16.84], [6.6, 3.81, 20.05], [4.95, 4.76, 21.72], [6.6, 3.81, 23.39], [4.93, 4.81, 26.69], [6.57, 3.86, 28.36], [4.93, 4.8, 30.04], [4.96, 6.66, 6.87], [3.3, 7.61, 8.53], [4.95, 6.66, 10.2], [3.3, 7.62, 13.51], [4.95, 6.67, 15.18], [3.3, 7.62, 16.84], [4.95, 6.67, 20.05], [3.3, 7.62, 21.72], [4.95, 6.67, 23.39], [3.28, 7.66, 26.7], [4.93, 6.69, 28.37], [3.26, 7.63, 30.02], [-0.02, 4.22, 54.57], [-0.02, 7.79, 54.08], [-2.49, 5.95, 53.52], [4.93, 1.77, 52.87], [7.4, 3.14, 52.36], [-2.49, 8.39, 51.44], [-0.02, 5.28, 51.08], [4.94, 1.88, 49.94], [7.41, 3.37, 49.36], [-0.01, 7.66, 49.21], [-2.5, 6.17, 48.56], [2.47, 0.99, 47.5], [-0.02, 4.12, 47.23], [-0.01, 7.52, 46.17], [-2.48, 6.03, 45.52], [4.94, 1.74, 45.37], [7.42, 3.23, 44.71], [-2.5, 8.4, 43.66], [-0.01, 5.28, 43.39], [4.93, 1.88, 42.33], [7.41, 3.37, 41.68], [-0.01, 7.66, 41.53], [-2.5, 6.17, 40.87], [2.47, 0.99, 39.82], [-0.02, 4.12, 39.55], [-0.01, 7.52, 38.49], [-2.48, 6.03, 37.83], [4.93, 1.73, 37.76], [7.4, 3.21, 37.13], [-2.36, 8.25, 35.82], [0.0, 5.25, 35.51], [4.94, 2.0, 34.54], [7.47, 3.38, 34.22], [-0.01, 7.7, 33.76], [-2.52, 5.88, 32.74], [2.16, 0.94, 32.42], [4.93, 4.22, 54.57], [4.93, 7.79, 54.08], [2.46, 5.95, 53.52], [-0.02, 1.77, 52.87], [2.46, 3.14, 52.36], [2.46, 8.39, 51.44], [4.93, 5.28, 51.08], [-0.01, 1.88, 49.94], [2.46, 3.37, 49.36], [4.93, 7.66, 49.21], [2.45, 6.17, 48.56], [7.42, 0.99, 47.5], [4.93, 4.12, 47.23], [4.94, 7.52, 46.17], [2.46, 6.03, 45.52], [-0.01, 1.74, 45.37], [2.47, 3.23, 44.71], [2.45, 8.4, 43.66], [4.94, 5.28, 43.39], [-0.02, 1.88, 42.33], [2.46, 3.37, 41.68], [4.93, 7.66, 41.53], [2.45, 6.17, 40.87], [7.42, 0.99, 39.82], [4.93, 4.12, 39.55], [4.94, 7.52, 38.49], [2.46, 6.03, 37.83], [-0.02, 1.75, 37.91], [2.47, 3.21, 37.13], [2.34, 8.27, 35.83], [4.93, 5.29, 35.6], [-0.01, 1.91, 34.94], [2.4, 3.39, 34.22], [4.94, 7.72, 33.84], [2.5, 5.88, 32.73], [7.74, 0.94, 32.41]], "relaxed_positions_A": [[1.66, 0.95, 6.87], [0.0, 1.9, 8.53], [1.65, 0.95, 10.2], [0.0, 1.9, 13.51], [1.65, 0.95, 15.18], [0.0, 1.9, 16.84], [1.65, 0.95, 20.05], [0.0, 1.9, 21.72], [1.65, 0.95, 23.39], [-0.02, 1.93, 26.67], [1.62, 0.98, 28.34], [-0.02, 1.94, 30.05], [0.01, 3.8, 6.87], [-1.65, 4.76, 8.53], [0.0, 3.8, 10.2], [-1.65, 4.76, 13.51], [0.0, 3.81, 15.18], [-1.65, 4.76, 16.84], [0.0, 3.81, 20.05], [-1.65, 4.76, 21.72], [0.0, 3.81, 23.39], [-1.66, 4.79, 26.66], [-0.02, 3.83, 28.34], [-1.67, 4.8, 30.0], [-1.64, 6.66, 6.87], [-3.3, 7.61, 8.53], [-1.65, 6.66, 10.2], [-3.3, 7.62, 13.51], [-1.65, 6.67, 15.18], [-3.3, 7.62, 16.84], [-1.65, 6.67, 20.05], [-3.3, 7.62, 21.72], [-1.65, 6.67, 23.39], [-3.31, 7.65, 26.67], [-1.63, 6.71, 28.31], [-3.3, 7.62, 30.01], [4.96, 0.95, 6.87], [3.3, 1.9, 8.53], [4.95, 0.95, 10.2], [3.3, 1.9, 13.51], [4.95, 0.95, 15.18], [3.3, 1.9, 16.84], [4.95, 0.95, 20.05], [3.3, 1.9, 21.72], [4.95, 0.95, 23.39], [3.27, 1.94, 26.66], [4.93, 0.93, 28.29], [3.32, 1.95, 29.96], [3.31, 3.8, 6.87], [1.65, 4.76, 8.53], [3.3, 3.8, 10.2], [1.65, 4.76, 13.51], [3.3, 3.81, 15.18], [1.65, 4.76, 16.84], [3.3, 3.81, 20.05], [1.65, 4.76, 21.72], [3.3, 3.81, 23.39], [1.63, 4.79, 26.66], [3.3, 3.87, 28.32], [1.63, 4.8, 29.99], [1.66, 6.66, 6.87], [0.0, 7.61, 8.53], [1.65, 6.66, 10.2], [0.0, 7.62, 13.51], [1.65, 6.67, 15.18], [0.0, 7.62, 16.84], [1.65, 6.67, 20.05], [0.0, 7.62, 21.72], [1.65, 6.67, 23.39], [-0.02, 7.64, 26.59], [1.59, 6.71, 28.31], [-0.02, 7.65, 30.02], [8.25, 0.95, 6.87], [6.6, 1.9, 8.53], [8.25, 0.95, 10.2], [6.6, 1.9, 13.51], [8.25, 0.95, 15.18], [6.6, 1.9, 16.84], [8.25, 0.95, 20.05], [6.6, 1.9, 21.72], [8.25, 0.95, 23.39], [6.59, 1.94, 26.66], [8.24, 0.98, 28.34], [6.54, 1.95, 29.96], [6.61, 3.8, 6.87], [4.95, 4.76, 8.53], [6.6, 3.8, 10.2], [4.95, 4.76, 13.51], [6.6, 3.81, 15.18], [4.95, 4.76, 16.84], [6.6, 3.81, 20.05], [4.95, 4.76, 21.72], [6.6, 3.81, 23.39], [4.93, 4.81, 26.64], [6.57, 3.87, 28.32], [4.93, 4.8, 30.03], [4.96, 6.66, 6.87], [3.3, 7.61, 8.53], [4.95, 6.66, 10.2], [3.3, 7.62, 13.51], [4.95, 6.67, 15.18], [3.3, 7.62, 16.84], [4.95, 6.67, 20.05], [3.3, 7.62, 21.72], [4.95, 6.67, 23.39], [3.28, 7.65, 26.67], [4.94, 6.69, 28.34], [3.26, 7.62, 30.01], [-0.01, 4.2, 54.58], [-0.01, 7.77, 54.1], [-2.49, 5.93, 53.53], [4.93, 1.76, 52.88], [7.41, 3.13, 52.37], [-2.48, 8.37, 51.46], [-0.01, 5.26, 51.09], [4.94, 1.86, 49.96], [7.41, 3.36, 49.37], [-0.01, 7.64, 49.22], [-2.49, 6.15, 48.57], [2.47, 0.97, 47.51], [-0.02, 4.1, 47.24], [-0.0, 7.5, 46.19], [-2.48, 6.01, 45.53], [4.94, 1.72, 45.39], [7.42, 3.21, 44.73], [-2.49, 8.39, 43.67], [-0.0, 5.26, 43.4], [4.93, 1.87, 42.34], [7.41, 3.36, 41.69], [-0.01, 7.64, 41.54], [-2.49, 6.15, 40.89], [2.47, 0.97, 39.83], [-0.02, 4.1, 39.56], [-0.0, 7.5, 38.5], [-2.48, 6.01, 37.85], [4.94, 1.7, 37.68], [7.41, 3.22, 37.11], [-2.4, 8.31, 35.92], [-0.01, 5.25, 35.52], [4.94, 1.98, 34.54], [7.47, 3.33, 34.19], [-0.02, 7.69, 33.61], [-2.52, 5.84, 32.81], [2.2, 0.88, 32.45], [4.94, 4.2, 54.58], [4.94, 7.77, 54.1], [2.46, 5.93, 53.53], [-0.02, 1.76, 52.88], [2.46, 3.13, 52.37], [2.47, 8.37, 51.46], [4.94, 5.26, 51.09], [-0.01, 1.86, 49.96], [2.46, 3.36, 49.37], [4.94, 7.64, 49.22], [2.46, 6.15, 48.57], [7.42, 0.97, 47.51], [4.93, 4.1, 47.24], [4.94, 7.5, 46.19], [2.47, 6.01, 45.53], [-0.01, 1.72, 45.39], [2.47, 3.21, 44.73], [2.46, 8.39, 43.67], [4.95, 5.26, 43.4], [-0.01, 1.87, 42.34], [2.46, 3.36, 41.69], [4.94, 7.64, 41.54], [2.46, 6.15, 40.89], [7.42, 0.97, 39.83], [4.93, 4.1, 39.56], [4.94, 7.5, 38.5], [2.47, 6.01, 37.85], [-0.01, 1.72, 37.84], [2.47, 3.22, 37.11], [2.39, 8.31, 35.92], [4.94, 5.29, 35.61], [-0.01, 1.9, 34.88], [2.41, 3.33, 34.19], [4.94, 7.69, 33.75], [2.49, 5.85, 32.81], [7.68, 0.88, 32.45]], "largest_force_eV_per_A": 0.038}, "notes_on_the_results": {"warnings": ["Ca₂Ge's bare levels, and so the dipole, are those of its partly filled plane, and may be far from a real surface's. So may the line-up, where the crystals hardly bond.", "In r²SCAN's narrower gaps the two crystals' bands overlap, so charge that passes between them may make the offsets too small."]}, "run_times": ["structure search with the learned potential PET-MAD and D3 (180 atoms): 131 s on 16 vCPUs (Intel Xeon).", "r²SCAN+rVV10 potentials and edges of a bulk crystal in our DFT code, 2 runs (6 to 12 atoms): 6 s each on 16 vCPUs (AMD EPYC).", "HSE06 band edges of a bulk crystal in our DFT code, 2 runs (6 to 12 atoms): 10 to 15 s each on 16 vCPUs (AMD EPYC).", "r²SCAN+rVV10 relaxation of a slab in our DFT code, 3 runs (72 to 180 atoms): 53 to 791 s each on 16 vCPUs (AMD EPYC).", "r²SCAN+rVV10 single point of a slab in our DFT code (180 atoms): 1,079 s on 60 vCPUs (Intel Xeon).", "r²SCAN+rVV10 single point of a slab in our DFT code, 2 runs (72 to 108 atoms): 122 to 315 s each on 16 vCPUs (AMD EPYC)."]}